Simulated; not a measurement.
{"formula": "Y6Ru5Au", "space_group": "Immm", "property": "plasma frequency and Fermi velocity", "method": {"name": "r²SCAN", "program": "The DFT code and BoltzTraP2 26.3.1", "known_error": "In our tests on 28 metals, its plasma frequencies missed the measured ones by 13% in the median and were mostly too high, most of all in the magnets Fe and FeSn, at 1.7 and 2.6 times the measured."}, "notes": ["BoltzTraP2 interpolated the bands from 2800 irreducible k-points. The sums over the Fermi surface are at 300 K, without spin–orbit coupling. The plasma frequency is Drude's, unscreened. All electrons are taken to have one mean free path λ, which isn't calculated. Correlations that make electrons heavier are left out."], "values": {"plasma_frequency_eV": 5.07, "rms_fermi_velocity_1e5_m_per_s": 6.21, "resistivity_times_mean_free_path_1e-16_ohm_m2": 12.5, "lowest_plasma_frequency_eV": 5.06, "highest_plasma_frequency_eV": 5.07, "resistivity_times_mean_free_path_along_best_axis_1e-16_ohm_m2": 12.4, "resistivity_times_mean_free_path_along_worst_axis_1e-16_ohm_m2": 12.6}, "structure": {"cell": {"a": 4.839, "b": 6.879, "c": 14.454}, "sites": [["Y", "4g", 0, 0.2401, 0], ["Y", "8l", 0, 0.2552, 0.3298], ["Ru", "2b", 0, 0.5, 0.5], ["Ru", "4i", 0, 0, 0.1662], ["Ru", "4j", 0.5, 0, 0.3339], ["Au", "2c", 0.5, 0.5, 0]], "relaxed_in": "r²SCAN", "starting_structure": "a guess, made by putting other elements into another crystal's structure, and relaxing or resizing it with learned potentials"}, "ground_state": {"method": "r²SCAN", "program": "dft", "energy_above_hull_meV_per_atom": 17, "magnetic_order": "none"}, "notes_on_the_results": {"notes": ["The plasma frequency is 5.07 eV along c, 5.07 along a and 5.06 along b, with a root mean square of 5.07. On their own k-mesh, these sums have 0.51 states per eV and atom at the Fermi level.", "The resistivity times λ is 12.4 × 10⁻¹⁶ Ω m² along a, 12.6 along b and 12.6 along c, with a harmonic mean of 12.5."]}, "run_times": {"this_property": ["r²SCAN single point with band energies, 11 runs (12 atoms, 192 k-points): from 6 s (bands at 65 k-points) to 50 s (bands at 933 k-points) on 16 vCPUs (AMD EPYC), summing to 5.3 min.", "BoltzTraP2, band interpolation and Boltzmann transport, 5 runs (12 atoms): from 6 s (7 bands, 65 irreducible k-points) to 55 s (8 bands, 2,800 irreducible k-points) on 4 vCPUs (AMD EPYC), summing to 86 s.", "Together these used 90 vCPU-minutes."]}}